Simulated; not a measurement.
{"material": "Pm-3m AuZn(110) on P-4m2 AlInP₂(112) [zincblende (110)]", "family": "metals on semiconductors and insulators", "design": {"substrate": "AlInP2", "film": "AuZn", "fit": 1}, "method": "One abrupt interface between two stoichiometric slabs in vacuum, at 0 K, with the film strained to the substrate. Indices are on the axes of each space group's standard setting. Each crystal was relaxed beforehand in r²SCAN+rVV10 in VASP. The learned potential PET-MAD ranked its faces and endings, and with D3 chose the arrangement, and but for magnetic metals and some other magnets set the film's thinning and inner displacements and each slab's far face, which DFT holds as they are. r²SCAN+rVV10 in our DFT code (PAW, 480 eV, dipole correction) relaxed up to 6 Å on each side of the interface, and the same atoms of each slab alone, for up to three pairs of endings. The values are those of the pair with the highest work of separation less the cost of its two cuts, which is the potential's less what the bare slabs gain in DFT. Band edges are those of the unstrained bulk crystals in HSE06, plus any spin–orbit shift from r²SCAN in VASP, lined up by the atoms' potentials in each slab's middle, and followed to the interface along any field there.", "check_against_measurements": {"summary": "The barriers were compared with published measurements on 249 pairs, whatever face was measured and with a pair's two barriers related by its measured gap, and were 0.45 eV off for electrons and 0.53 for holes (root mean square), with the largest misses on wide gaps. Their differences between two substrates under one metal beat predicting none, though for electrons only narrowly without the gaps of over 5 eV, but those between two metals on one substrate didn't: they were 0.44 eV off against 0.38, though 70% of those measured at 0.2 eV or more had the right sign. The works were compared with those of 62 pairs, mostly from liquid drops on ceramics or glass and then raised by 28% (the median by which the solid metals' calculated surface energies exceed their liquids' measured surface tensions), and were 0.76 J/m² too high on average, most of all on nitrides, SiC and diamond, and their differences were worse than predicting none (1.04 against 0.54 J/m²). The dipole is unchecked. Where two metals' barriers were calculated to differ by 0.65 eV or more, the measured difference was typically a third of that, so a ranking of metals is the calculation's, and may not hold in real contacts. The 25 electron barriers that were calculated at 0.6 eV or less, with 1.5 eV or more for holes, were 0.5 eV too low on average. About a fifth of the library was added after this comparison: most of its magnets, ordered alloys and semimetals, every crystal of over 24 atoms, and those with Pr, Nd or a noble gas. Eleven electron barriers with those metals, seven of them Cr's, were then 0.77 eV off, or 0.43 without Cr on BN, which was 2.2 eV too low. Three more were stopped unfinished.", "properties": {"electron barrier": {"bar": "missed, with an error in a change of substrate of 0.63 eV, against a bar of 0.40 and 1.31 for predicting no change", "least_change_taken_as_resolved": "0.65 eV"}, "hole barrier": {"bar": "missed, with an error in a change of substrate of 0.80 eV, against a bar of 0.40 and 1.71 for predicting no change", "least_change_taken_as_resolved": "0.8 eV"}}, "failed": {"a barrier's change between two metals on one substrate": "an error of 0.44 eV, against a bar of 0.40 and 0.38 for predicting no change", "work of separation": "an error in a change of 1.04 J/m², against a bar of 0.45 and 0.54 for predicting no change"}}, "warnings": ["AlInP₂ is a small ordered cell, which stands for a crystal whose mixed atoms are usually disordered. Its gap and band edges may differ from a random one's by a few tenths of an eV.", "Nothing tests how far the two crystals would react in time, or whether this interface could be grown. Other faces, endings or oxygen contents can give very different values."], "caution": "Some of these results are doubtful; see the notes after them.", "substrate": {"formula": "AlInP2", "space_group": "P-4m2", "lattice_lengths_A": [4.0, 4.0, 5.688], "face": "(112)", "cells_in_the_ending": 1, "outer_planes_before_relaxing": "AlInP₂, AlInP₂ at 2.1 Å", "on_the_relaxed_bare_face": "each element's outermost atom lies at a depth of 0.0 Å for P, 0.7 Å for In and 0.7 Å for Al", "hse06_gap_eV": 2.19, "r2scan_rvv10_gap_without_spin_orbit_coupling_eV": 1.84, "spin_orbit_coupling_included": true, "bare_ionisation_energy_eV": 5.84, "bare_electron_affinity_eV": 3.65}, "film": {"formula": "AuZn", "space_group": "Pm-3m", "lattice_lengths_A": [3.14, 3.14, 3.14], "face": "(110)", "cells_in_the_ending": 1, "outer_planes_before_relaxing": "AuZn, AuZn at 2.2 Å", "on_the_relaxed_bare_face": "each element's outermost atom lies at a depth of 0.0 Å for Zn and 0.0 Å for Au", "note": "The lattice lengths are the unstrained crystal's, and the bare levels the strained film's.", "bare_work_function_eV": 4.7}, "fit": "3 cells of AuZn(110) on 1 of AlInP₂(112), with [1-11] along [1-10], in 45.4 Å² and 72 atoms; the film is strained by +4.3% and +4.0% in the plane and −4.0% along its normal", "values": {"electron_barrier_eV": 1.01, "hole_barrier_eV": 1.18, "work_of_separation_J_per_m2": 1.52, "shortest_distance_across_A": 2.4, "interface_dipole_eV": 0.04}, "standard_errors": {}, "definitions": {"electron_barrier_eV": "The substrate's conduction edge less the Fermi level.", "hole_barrier_eV": "The Fermi level less the substrate's valence edge.", "work_of_separation_J_per_m2": "The energy to part the interface into two relaxed slabs, with the film still strained.", "shortest_distance_across_A": "The shortest distance between an atom of the substrate and one of the film.", "interface_dipole_eV": "How far joining raises the film's levels against the substrate's, from where a common vacuum level puts them."}, "search": ["the learned potential PET-MAD, with D3's dispersion, relaxed 32 placings, and has a work of separation of 1.52 J/m² for this one", "AlInP₂ ends, before relaxing and in one cell of its face, in AlInP₂, AlInP₂ at 2.1 Å", "AuZn ends, before relaxing and in one cell of its face, in AuZn, AuZn at 2.2 Å", "AlInP₂'s indices are on its ordered cell's axes, and its (112) is the (110) face of its parent zincblende"], "other_endings": [], "bonding": "shortest distance across 2.40 Å (Zn–P, the film's atom first); contacts within 1.17 times their covalent radii and 0.7 Å of both atoms' shortest: Zn–P 2.2 per nm² at 2.40 Å, Au–P 2.2 per nm² at 2.44 Å, Au–Al 2.2 per nm² at 2.50 Å, Au–In 2.2 per nm² at 2.68 Å, Zn–In 4.4 per nm² at 2.94–3.05 Å", "structure": {"cell_A": [[5.656, 0.0, 0.0], [0.0, 8.022, 0.0], [0.0, 0.0, 43.2]], "symbols": "P In Al P P In Al P P In Al P P In Al P P In Al P P In Al P P In Al P P In Al P P In Al P Au Zn Au Zn Au Zn Au Zn Au Zn Au Zn Au Zn Au Zn Au Zn Au Zn Au Zn Au Zn Au Zn Au Zn Au Zn Au Zn Au Zn Au Zn", "substrate_atoms": 36, "positions_from_the_learned_potential_A": [[4.18, 5.84, 7.05], [5.26, 7.99, 7.73], [5.23, 3.91, 7.78], [3.98, 2.04, 7.22], [1.39, 3.85, 9.25], [2.83, 5.94, 9.23], [2.82, 1.95, 9.28], [1.42, 0.02, 9.45], [4.22, 1.86, 11.23], [5.63, 3.96, 11.37], [5.64, 7.96, 11.36], [4.2, 6.05, 11.4], [1.41, 7.88, 13.25], [2.83, 1.95, 13.34], [2.83, 5.96, 13.34], [1.41, 4.05, 13.43], [4.24, 5.88, 15.26], [5.66, 7.98, 15.35], [-0.0, 3.97, 15.35], [4.24, 2.05, 15.44], [1.41, 3.89, 17.26], [2.83, 5.98, 17.36], [2.83, 1.97, 17.36], [1.41, 0.06, 17.44], [4.23, 1.89, 19.27], [0.01, 3.97, 19.36], [5.63, 7.99, 19.32], [4.25, 6.07, 19.47], [1.41, 7.89, 21.21], [2.85, 1.95, 21.4], [2.8, 5.99, 21.35], [1.44, 4.06, 21.45], [4.07, 5.93, 23.35], [0.14, 7.92, 23.35], [5.62, 4.1, 23.31], [4.36, 2.07, 23.44], [0.01, 0.26, 36.08], [4.73, 2.94, 36.15], [3.79, 1.61, 33.98], [0.95, 1.61, 34.01], [0.01, 0.27, 31.89], [4.72, 2.94, 31.89], [3.62, 1.87, 29.79], [0.73, 1.7, 29.84], [5.15, 0.72, 27.67], [4.5, 3.46, 27.47], [3.2, 1.92, 25.59], [0.51, 1.98, 25.56], [1.9, 2.94, 36.08], [0.96, 5.62, 36.15], [0.02, 4.28, 33.98], [2.84, 4.28, 34.01], [1.9, 2.94, 31.89], [0.95, 5.62, 31.89], [5.53, 4.41, 29.75], [2.71, 4.48, 29.81], [1.7, 3.05, 27.85], [0.03, 6.06, 27.64], [0.78, 4.54, 25.6], [3.36, 4.59, 25.23], [3.78, 5.61, 36.08], [2.84, 0.27, 36.15], [1.9, 6.96, 33.98], [4.72, 6.95, 34.01], [3.78, 5.62, 31.89], [2.84, 0.27, 31.89], [1.46, 7.03, 29.73], [4.26, 7.14, 29.73], [2.94, 5.8, 27.53], [2.46, 0.5, 27.8], [1.3, 7.46, 25.71], [3.99, 7.3, 25.62]], "relaxed_positions_A": [[4.18, 5.84, 7.05], [5.26, 7.99, 7.73], [5.23, 3.91, 7.78], [3.98, 2.04, 7.22], [1.39, 3.85, 9.25], [2.83, 5.94, 9.23], [2.82, 1.95, 9.28], [1.42, 0.02, 9.45], [4.22, 1.86, 11.23], [5.63, 3.96, 11.37], [5.64, 7.96, 11.36], [4.2, 6.05, 11.4], [1.41, 7.88, 13.25], [2.83, 1.95, 13.34], [2.83, 5.96, 13.34], [1.41, 4.05, 13.43], [4.24, 5.88, 15.26], [5.66, 7.98, 15.35], [0.0, 3.97, 15.35], [4.24, 2.05, 15.44], [1.41, 3.89, 17.26], [2.83, 5.98, 17.36], [2.83, 1.97, 17.36], [1.41, 0.06, 17.44], [4.22, 1.88, 19.28], [0.0, 3.96, 19.37], [5.63, 7.99, 19.34], [4.25, 6.06, 19.46], [1.41, 7.88, 21.23], [2.84, 1.94, 21.41], [2.81, 5.98, 21.35], [1.44, 4.05, 21.45], [4.08, 5.89, 23.35], [0.14, 7.9, 23.38], [5.66, 4.09, 23.34], [4.36, 2.07, 23.45], [-0.38, 0.61, 36.17], [4.34, 3.28, 36.23], [3.4, 1.95, 34.07], [0.56, 1.95, 34.1], [-0.38, 0.61, 31.98], [4.33, 3.28, 31.98], [3.69, 1.92, 29.88], [0.87, 1.69, 29.94], [5.27, 0.85, 27.76], [4.49, 3.52, 27.44], [3.25, 1.9, 25.61], [0.58, 2.0, 25.52], [1.51, 3.28, 36.17], [0.57, 5.96, 36.23], [-0.37, 4.62, 34.07], [2.44, 4.62, 34.1], [1.51, 3.28, 31.98], [0.56, 5.96, 31.98], [5.6, 4.36, 29.73], [2.79, 4.53, 29.85], [1.8, 3.01, 27.88], [-0.02, 6.1, 27.67], [0.75, 4.56, 25.67], [3.28, 4.58, 25.2], [3.39, 5.96, 36.17], [2.45, 0.61, 36.23], [1.51, 7.3, 34.07], [4.33, 7.3, 34.1], [3.39, 5.96, 31.98], [2.45, 0.61, 31.98], [1.4, 7.01, 29.75], [4.25, 7.15, 29.76], [2.89, 5.79, 27.52], [2.61, 0.47, 27.86], [1.28, 7.5, 25.77], [4.04, 7.31, 25.67]], "largest_force_eV_per_A": 0.014}, "notes_on_the_results": {"known_limit": "Against measurements of liquid metals on crystals with a gap, this method's works of separation did worse than predicting no change. They are those of ideal, clean faces, and can be many times the measured ones, above all on diamond, SiC and nitrides. ", "warnings": ["In the joined cell, through much of the slab of AuZn, some distances between neighbours have changed by about 0.3 Å beyond any strain, so it may no longer have the structure that is named."]}, "run_times": ["structure search with the learned potential PET-MAD and D3 (72 atoms): 188 s on 16 vCPUs (AMD EPYC).", "r²SCAN+rVV10 potentials and edges of a bulk crystal in our DFT code (4 atoms): 5 s on 16 vCPUs (AMD EPYC).", "HSE06 band edges of a bulk crystal in our DFT code (4 atoms): 7 s on 16 vCPUs (AMD EPYC).", "r²SCAN+rVV10 relaxation of a slab in our DFT code, 3 runs (36 to 72 atoms): 24 to 175 s each on 16 vCPUs (AMD EPYC, Intel Xeon).", "r²SCAN+rVV10 single point of a slab in our DFT code, 3 runs (36 to 72 atoms): 22 to 161 s each on 16 vCPUs (AMD EPYC, Intel Xeon)."]}